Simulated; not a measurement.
{"series": "Adsorption of HfCl4 on fluorinated crystalline oxides, beyond DFT", "what_changes": "the oxide", "about": "These values are gathered from the members' own records, and the series may have further members that aren't given here. A pair of members is compared in the methods that have both. The methods disagree on it if two put it in opposite orders, each by more than any stated margin, and it's otherwise too close to tell if one is within that margin. Signs are counted likewise. A percentage is null where the mean size is within the margin. Agreement between methods doesn't show that they're right.", "quantities": [{"quantity": "adsorption energy, in eV", "methods_and_checks": ["Plane-wave PAW DFT, with one adsorbate in a periodic slab's cell. A learned potential proposed the poses, r²SCAN+rVV10 relaxed the best, and the other functionals took its lowest structure, which they relaxed again on metals and left as it was elsewhere, so another form may be lower in them. Each value is for the lowest structure found in which the adsorbate stays whole, counted from the clean slab and the free adsorbate, and is negative for binding. A member that reacted in every start, or in effect in its lowest structure, is missing. Reactions weren't searched for and no barrier was calculated, so a member with no remark on a lower product may be only metastable too. Members can also differ in their cell, as each one's coverage shows, and unlike surfaces in their slab's thickness and in how fully they're ended. The methods beyond DFT are single points on r²SCAN+rVV10's structures. The RPA takes the whole slab and PBEsol's orbitals, and rSE adds renormalised single excitations. A CCSD(T)-corrected value is RPA+rSE's on the slab, or failing that r²SCAN+rVV10's, plus CCSD(T)'s difference from it on a capped cluster."], "members": [{"member": "fluorinated α-Al₂O₃(0001), with 15.3 bridging F per nm²", "note": "0.7 per nm²; no bond to the surface; in r²SCAN+rVV10 its class is unchecked against measurements; in RPA+rSE its class is unchecked against measurements", "RPA+rSE": -0.31, "RPA": -0.24, "r²SCAN+rVV10": -0.36, "rev-vdW-DF2": -0.3, "RPBE-D3": -0.39, "HSE06-D3": -0.54, "ωB97M-V": -0.39}, {"member": "α-cristobalite SiO₂(101) with 4.9 F per nm²", "note": "0.6 per nm²; Hf bonded to the surface's F at 2.56 Å; in r²SCAN+rVV10 its class is unchecked against measurements; in CCSD(T) its class is unchecked against measurements", "CCSD(T)-corrected": -0.38, "RPA+rSE": -0.42, "RPA": -0.3, "r²SCAN+rVV10": -0.45, "rev-vdW-DF2": -0.31, "RPBE-D3": -0.3, "HSE06-D3": -0.5, "ωB97M-V": -0.47}, {"member": "fluorinated anatase TiO₂(101), with 5.2 terminal F and 5.2 bridging F per nm²", "note": "0.9 per nm²; Hf bonded to the surface's F at 2.37 Å; in r²SCAN+rVV10 its class is unchecked against measurements; in RPA+rSE its class is unchecked against measurements", "RPA+rSE": -0.64, "RPA": -0.42, "r²SCAN+rVV10": -0.55, "rev-vdW-DF2": -0.35, "RPBE-D3": -0.36, "HSE06-D3": -0.68, "ωB97M-V": -0.57}, {"member": "fluorinated wurtzite ZnO(10-10), with 11.9 F per nm²", "note": "0.7 per nm²; Hf bonded to the surface's O at 2.08 Å, with 2 Zn–F bonds of the slab opened; counted from a metastable form of the clean slab; the search also met a lower product of a reaction, at -3.17 eV in r²SCAN+rVV10; in r²SCAN+rVV10 its class is unchecked against measurements; in RPA+rSE its class is unchecked against measurements", "RPA+rSE": -2.5, "RPA": -1.8, "r²SCAN+rVV10": -2.5, "rev-vdW-DF2": -1.54, "RPBE-D3": -0.88, "HSE06-D3": -2.16, "ωB97M-V": -2.48}, {"member": "fluorinated β-Ga₂O₃(010), with 2.9 terminal F and 8.7 bridging F per nm²", "note": "0.7 per nm²; Hf bonded to the surface's F at 2.16 Å, with 1 Ga–F bond of the slab opened; counted from a metastable form of the clean slab; the search also met a lower product of a reaction, at -2.49 eV in r²SCAN+rVV10; in r²SCAN+rVV10 its class is unchecked against measurements; in RPA+rSE its class is unchecked against measurements", "RPA+rSE": -2.37, "RPA": -1.87, "r²SCAN+rVV10": -2.27, "rev-vdW-DF2": -1.6, "RPBE-D3": -0.78, "HSE06-D3": -2.13, "ωB97M-V": -2.26}, {"member": "fluorinated bixbyite Y₂O₃(111), with 3.1 bridging F per nm²", "note": "0.5 per nm²; Hf bonded to the surface's O at 2.04 Å, with 1 Hf–Cl bond much stretched; in r²SCAN+rVV10 its class is unchecked against measurements; its own record has a doubt; in RPA+rSE its class is unchecked against measurements", "RPA+rSE": -3.25, "RPA": -2.94, "r²SCAN+rVV10": -3.21, "rev-vdW-DF2": -2.62, "RPBE-D3": -2.17, "HSE06-D3": -3.42, "ωB97M-V": -3.37}, {"member": "fluorinated monoclinic ZrO₂(-111), with 18.0 F per nm²", "note": "0.8 per nm²; Cl bonded to the surface's Zr at 2.50 Å, with 1 Hf–Cl bond much stretched, with 2 Zr–F bonds of the slab opened; counted from a metastable form of the clean slab; in r²SCAN+rVV10 its class is unchecked against measurements; its own record has a doubt; in RPA+rSE its class is unchecked against measurements", "RPA+rSE": -1.52, "RPA": -1.39, "r²SCAN+rVV10": -1.46, "rev-vdW-DF2": -1.1, "RPBE-D3": -0.78, "HSE06-D3": -1.69, "ωB97M-V": -1.58}, {"member": "fluorinated bixbyite In₂O₃(111), with 3.4 bridging F per nm²", "note": "0.6 per nm²; Hf bonded to the surface's F at 1.99 Å, with 1 In–O and 1 In–F bonds of the slab opened; in r²SCAN+rVV10 its class is unchecked against measurements; in RPA+rSE its class is unchecked against measurements", "RPA+rSE": -2.72, "RPA": -2.49, "r²SCAN+rVV10": -2.79, "rev-vdW-DF2": -2.15, "RPBE-D3": -1.79, "HSE06-D3": -2.93, "ωB97M-V": -2.92}, {"member": "fluorinated monoclinic HfO₂(-111), with 18.3 F per nm²", "note": "0.8 per nm²; Cl bonded to the surface's Hf at 2.48 Å, with 1 Hf–Cl bond much stretched, with 3 Hf–F bonds of the slab opened; counted from a metastable form of the clean slab; in r²SCAN+rVV10 its class is unchecked against measurements; its own record has a doubt; in RPA+rSE its class is unchecked against measurements", "RPA+rSE": -1.57, "RPA": -1.45, "r²SCAN+rVV10": -1.52, "rev-vdW-DF2": -1.1, "RPBE-D3": -0.78, "HSE06-D3": -1.71, "ωB97M-V": -1.63}], "agreement": {"margin": 0.05, "all methods": {"on_each_member's_sign": {"agree": 9, "disagree": 0}, "on_each_pair's_order": {"agree": 29, "disagree": 2, "too_close_to_tell": 5}}, "RPA against RPA+rSE": {"on_each_member's_sign": {"agree": 9, "disagree": 0}, "on_each_pair's_order": {"agree": 34, "disagree": 1, "too_close_to_tell": 1}, "mean_difference": 0.267, "mean_absolute_difference_as_percent_of_the_mean_size": 15.7, "mean_absolute_difference_in_changes_between_members_as_percent_of_their_mean_size": 17.8}, "r²SCAN+rVV10 against RPA+rSE": {"on_each_member's_sign": {"agree": 9, "disagree": 0}, "on_each_pair's_order": {"agree": 35, "disagree": 0, "too_close_to_tell": 1}, "mean_difference": 0.0211, "mean_absolute_difference_as_percent_of_the_mean_size": 3.2, "mean_absolute_difference_in_changes_between_members_as_percent_of_their_mean_size": 5.7}, "rev-vdW-DF2 against RPA+rSE": {"on_each_member's_sign": {"agree": 9, "disagree": 0}, "on_each_pair's_order": {"agree": 31, "disagree": 1, "too_close_to_tell": 4}, "mean_difference": 0.47, "mean_absolute_difference_as_percent_of_the_mean_size": 27.6, "mean_absolute_difference_in_changes_between_members_as_percent_of_their_mean_size": 28.5}, "RPBE-D3 against RPA+rSE": {"on_each_member's_sign": {"agree": 9, "disagree": 0}, "on_each_pair's_order": {"agree": 31, "disagree": 1, "too_close_to_tell": 4}, "mean_difference": 0.786, "mean_absolute_difference_as_percent_of_the_mean_size": 47.3, "mean_absolute_difference_in_changes_between_members_as_percent_of_their_mean_size": 56.0}, "HSE06-D3 against RPA+rSE": {"on_each_member's_sign": {"agree": 9, "disagree": 0}, "on_each_pair's_order": {"agree": 33, "disagree": 0, "too_close_to_tell": 3}, "mean_difference": -0.0511, "mean_absolute_difference_as_percent_of_the_mean_size": 10.6, "mean_absolute_difference_in_changes_between_members_as_percent_of_their_mean_size": 17.1}, "ωB97M-V against RPA+rSE": {"on_each_member's_sign": {"agree": 9, "disagree": 0}, "on_each_pair's_order": {"agree": 35, "disagree": 0, "too_close_to_tell": 1}, "mean_difference": -0.0411, "mean_absolute_difference_as_percent_of_the_mean_size": 5.0, "mean_absolute_difference_in_changes_between_members_as_percent_of_their_mean_size": 8.7}}}]}